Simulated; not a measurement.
{"series": "Pairs of a vacancy of Al with a defect on a site of O in rhombohedral LaAlO3, at the charge -2", "what_changes": "the partner", "about": "These values are gathered from the members' own records, and the series may have further members that aren't given here. A pair of members is compared in the methods that have both. The methods disagree on it if two put it in opposite orders, each by more than any stated margin, and it's otherwise too close to tell if one is within that margin. Signs are counted likewise. A percentage is null where the mean size is within the margin. Agreement between methods doesn't show that they're right.", "quantities": [{"quantity": "the relaxation volume with the Fermi level tied to the valence band's edge, in Å³", "methods_and_checks": ["Plane-wave PAW DFT, from supercells' stresses, with each method on its own lattice. Against measurements, and as a share of their mean size, HSE06 missed the volumes of 12 dopants in Si, Ge, GaAs and diamond by 20% on average, the pressure shifts of 16 levels in Si, Ge, GaAs and InP by 19%, and the traceless dipoles of 6 defects in Si and diamond by 26%, with every clear sign right. Most of those levels' shifts are largely the band's own. No other host was checked, and so no oxide or nitride."], "members": [{"member": "F on a site of O", "HSE06": 7.4, "DD-r²SCAN": 6.7, "r²SCAN": 6.6}, {"member": "a vacancy of O", "HSE06": 5.1, "DD-r²SCAN": 4.8, "r²SCAN": 4.6}], "agreement": {"margin": 0.7, "all methods": {"on_each_member's_sign": {"agree": 2, "disagree": 0}, "on_each_pair's_order": {"agree": 1, "disagree": 0}}, "DD-r²SCAN against HSE06": {"on_each_member's_sign": {"agree": 2, "disagree": 0}, "on_each_pair's_order": {"agree": 1, "disagree": 0}, "mean_difference": -0.5, "mean_absolute_difference_as_percent_of_the_mean_size": 8.0, "mean_absolute_difference_in_changes_between_members_as_percent_of_their_mean_size": 17.4}, "r²SCAN against HSE06": {"on_each_member's_sign": {"agree": 2, "disagree": 0}, "on_each_pair's_order": {"agree": 1, "disagree": 0}, "mean_difference": -0.65, "mean_absolute_difference_as_percent_of_the_mean_size": 10.4, "mean_absolute_difference_in_changes_between_members_as_percent_of_their_mean_size": 13.0}}}]}